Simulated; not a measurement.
{"material": "Pm-3m HfIr₃(111) on P-31m SrSb₂O₆(11-20)", "family": "metals on semiconductors and insulators", "design": {"substrate": "SrSb2O6", "film": "HfIr3", "fit": 1}, "method": "One abrupt interface between two stoichiometric slabs in vacuum, at 0 K, with the film strained to the substrate. Each crystal was relaxed beforehand in r²SCAN+rVV10 in VASP. The learned potential PET-MAD ranked its faces and endings, and with D3 chose the arrangement, and but for a ferromagnet set the film's thinning and inner displacements and each slab's far face, which DFT holds as they are. r²SCAN+rVV10 in our DFT code (PAW, 480 eV, dipole correction) relaxed up to 6 Å on each side of the interface, and the same atoms of each slab alone, for up to three pairs of endings. The values are those of the pair with the highest work of separation less what its two cuts cost in the potential. Band edges are those of the unstrained bulk crystals in HSE06, plus any spin–orbit shift from r²SCAN in VASP, lined up by the atoms' potentials in each slab's middle, and followed to the interface along any field there.", "check_against_measurements": {"summary": "The barriers were compared with published measurements on 249 pairs, whatever face was measured and with a pair's two barriers related by its measured gap, and were 0.45 eV off for electrons and 0.53 for holes (root mean square), with the largest misses on wide gaps. Their differences between two substrates under one metal beat predicting none, though for electrons only narrowly without the gaps of over 5 eV, but those between two metals on one substrate didn't: they were 0.44 eV off against 0.38, though 70% of those measured at 0.2 eV or more had the right sign. The works were compared with those of 62 pairs, mostly from liquid drops on ceramics or glass and then raised by 28% (the median by which the solid metals' calculated surface energies exceed their liquids' measured surface tensions), and were 0.76 J/m² too high on average, most of all on nitrides, SiC and diamond, and their differences were worse than predicting none (1.04 against 0.54 J/m²). The dipole is unchecked. Where two metals' barriers were calculated to differ by 0.65 eV or more, the measured difference was typically a third of that, so a ranking of metals is the calculation's, and may not hold in real contacts. The 25 electron barriers that were calculated at 0.6 eV or less, with 1.5 eV or more for holes, were 0.5 eV too low on average. About a fifth of the library was added after this comparison: most of its magnets, ordered alloys and semimetals, every crystal of over 24 atoms, and those with Pr, Nd or a noble gas. Eleven electron barriers with those metals, seven of them Cr's, were then 0.77 eV off, or 0.43 without Cr on BN, which was 2.2 eV too low. Three more were stopped unfinished.", "properties": {"electron barrier": {"bar": "missed, with an error in a change of substrate of 0.63 eV, against a bar of 0.40 and 1.31 for predicting no change", "least_change_taken_as_resolved": "0.65 eV"}, "hole barrier": {"bar": "missed, with an error in a change of substrate of 0.80 eV, against a bar of 0.40 and 1.71 for predicting no change", "least_change_taken_as_resolved": "0.8 eV"}}, "failed": {"a barrier's change between two metals on one substrate": "an error of 0.44 eV, against a bar of 0.40 and 0.38 for predicting no change", "work of separation": "an error in a change of 1.04 J/m², against a bar of 0.45 and 0.54 for predicting no change"}}, "warnings": ["Nothing tests whether the two crystals would react, or whether this interface could be grown. Other faces, endings or oxygen contents can give very different values."], "caution": "Some of these results are doubtful; see the notes after them.", "substrate": {"formula": "SrSb2O6", "space_group": "P-31m", "lattice_lengths_A": [5.286, 5.286, 5.347], "face": "(11-20)", "cells_in_the_ending": 1, "outer_planes_before_relaxing": "O₂, O at 0.3 Å, SrSb₂ at 1.0 Å, O at 1.6 Å", "hse06_gap_eV": 4.86, "spin_orbit_coupling_included": true, "bare_ionisation_energy_eV": 8.85, "bare_electron_affinity_eV": 3.99}, "film": {"formula": "HfIr3", "space_group": "Pm-3m", "lattice_lengths_A": [3.926, 3.926, 3.926], "face": "(111)", "cells_in_the_ending": 1, "outer_planes_before_relaxing": "HfIr₃, HfIr₃ at 2.3 Å", "bare_work_function_eV": 5.03}, "fit": "2 cells of HfIr₃(111) on 1 of SrSb₂O₆(11-20), with [10-1] along [0001], in 49.0 Å² and 111 atoms; the film is strained by −3.7% and −4.8% in the plane and +1.7% along its normal", "values": {"electron_barrier_eV": 0.67, "hole_barrier_eV": 4.18, "work_of_separation_J_per_m2": 2.88, "shortest_distance_across_A": 2.04, "interface_dipole_eV": 0.37}, "standard_errors": {}, "definitions": {"electron_barrier_eV": "The substrate's conduction edge less the Fermi level.", "hole_barrier_eV": "The Fermi level less the substrate's valence edge.", "work_of_separation_J_per_m2": "The energy to part the interface into two relaxed slabs, with the film still strained.", "shortest_distance_across_A": "The shortest distance between an atom of the substrate and one of the film.", "interface_dipole_eV": "How far joining raises the film's levels against the substrate's, from where a common vacuum level puts them."}, "search": ["the learned potential PET-MAD, with D3's dispersion, relaxed 32 placings, and has a work of separation of 3.11 J/m² for this one", "SrSb₂O₆ ends, before relaxing and in one cell of its face, in O₂, O at 0.3 Å, SrSb₂ at 1.0 Å, O at 1.6 Å", "HfIr₃ ends, before relaxing and in one cell of its face, in HfIr₃, HfIr₃ at 2.3 Å"], "other_endings": [], "bonding": "shortest distance across 2.04 Å (Ir–O, the film's atom first); contacts within 1.17 times their covalent radii and 0.7 Å of both atoms' shortest: Ir–O 8.2 per nm² at 2.04–2.42 Å, Hf–O 8.2 per nm² at 2.09–2.25 Å, Ir–Sb 4.1 per nm² at 2.63 Å", "structure": {"cell_A": [[5.347, 0.0, 0.0], [0.0, 9.156, 0.0], [0.0, 0.0, 44.8]], "symbols": "O O O Sr Sb Sb O O O O O O Sr Sb Sb O O O O O O Sr Sb Sb O O O O O O Sr Sb Sb O O O O O O Sr Sb Sb O O O O O O Sr Sb Sb O O O O O O Sr Sb Sb O O O Hf Ir Ir Ir Hf Ir Ir Ir Hf Ir Ir Ir Hf Ir Ir Ir Hf Ir Ir Ir Hf Ir Ir Ir Hf Ir Ir Ir Hf Ir Ir Ir Hf Ir Ir Ir Hf Ir Ir Ir Hf Ir Ir Ir Hf Ir Ir Ir", "substrate_atoms": 63, "positions_from_the_learned_potential_A": [[1.59, 1.7, 6.84], [1.59, 7.45, 6.84], [1.15, 4.58, 7.42], [0.12, 9.15, 7.85], [2.3, 6.11, 7.9], [2.3, 3.04, 7.9], [3.58, 4.58, 8.17], [3.7, 7.31, 8.83], [3.7, 1.84, 8.83], [1.46, 6.31, 9.66], [1.46, 2.85, 9.66], [1.57, 9.15, 9.87], [5.22, 4.58, 10.43], [2.68, 1.53, 10.53], [2.68, 7.62, 10.53], [3.81, 9.15, 11.13], [3.79, 2.85, 11.53], [3.79, 6.3, 11.53], [1.57, 1.73, 12.18], [1.57, 7.43, 12.18], [1.57, 4.58, 12.53], [0.0, 9.16, 13.18], [2.67, 6.1, 13.18], [2.67, 3.05, 13.18], [3.78, 4.58, 13.83], [3.78, 7.43, 14.17], [3.78, 1.73, 14.17], [1.57, 6.3, 14.82], [1.57, 2.85, 14.82], [1.57, 9.16, 15.17], [0.0, 4.58, 15.82], [2.67, 1.53, 15.82], [2.67, 7.63, 15.82], [3.78, 9.16, 16.47], [3.78, 2.85, 16.82], [3.78, 6.3, 16.82], [1.57, 1.73, 17.47], [1.57, 7.43, 17.47], [1.57, 4.58, 17.81], [0.0, 9.16, 18.46], [2.67, 6.1, 18.46], [2.67, 3.05, 18.46], [3.78, 4.58, 19.11], [3.74, 7.45, 19.52], [3.73, 1.71, 19.52], [1.53, 6.25, 20.12], [1.53, 2.91, 20.11], [1.42, 9.14, 20.57], [5.34, 4.58, 21.27], [2.58, 1.57, 21.12], [2.6, 7.56, 21.13], [3.58, 0.01, 21.82], [3.74, 2.82, 22.24], [3.74, 6.31, 22.23], [1.42, 1.93, 22.68], [1.5, 7.26, 22.74], [1.48, 4.54, 23.67], [0.14, 9.12, 23.12], [2.79, 6.36, 24.03], [2.67, 2.93, 23.94], [4.05, 4.72, 24.47], [4.11, 7.77, 24.62], [4.87, 1.09, 25.08], [3.41, 3.21, 37.96], [4.76, 0.92, 37.96], [0.74, 3.2, 37.96], [2.07, 0.92, 37.96], [0.73, 1.67, 35.69], [4.74, 3.96, 35.69], [3.41, 1.67, 35.69], [2.07, 3.96, 35.69], [0.73, 4.71, 33.39], [2.07, 2.43, 33.39], [3.41, 4.72, 33.39], [4.74, 2.42, 33.39], [3.4, 3.19, 31.02], [4.74, 0.89, 31.1], [0.73, 3.19, 31.11], [2.08, 0.89, 31.1], [0.75, 1.65, 28.84], [4.78, 3.95, 28.77], [3.4, 1.64, 28.76], [2.04, 3.96, 28.7], [0.58, 4.67, 25.65], [2.1, 2.47, 26.43], [0.78, 0.14, 26.56], [4.79, 2.42, 26.63], [0.74, 7.78, 37.96], [2.08, 5.5, 37.96], [3.41, 7.78, 37.96], [4.74, 5.5, 37.96], [3.41, 6.25, 35.69], [2.07, 8.54, 35.69], [0.74, 6.25, 35.69], [4.75, 8.54, 35.69], [3.41, 0.14, 33.39], [4.75, 7.0, 33.39], [0.73, 0.14, 33.39], [2.07, 7.0, 33.39], [0.74, 7.76, 31.03], [2.06, 5.47, 31.11], [3.41, 7.76, 31.1], [4.75, 5.48, 31.12], [3.38, 6.23, 28.84], [2.09, 8.52, 28.71], [0.7, 6.2, 28.75], [4.72, 8.53, 28.76], [3.41, 0.06, 26.14], [4.75, 7.0, 26.59], [3.44, 4.68, 26.62], [1.99, 6.87, 26.5]], "relaxed_positions_A": [[1.59, 1.7, 6.84], [1.59, 7.45, 6.84], [1.15, 4.58, 7.42], [0.12, 9.15, 7.85], [2.3, 6.11, 7.9], [2.3, 3.04, 7.9], [3.58, 4.58, 8.17], [3.7, 7.31, 8.83], [3.7, 1.84, 8.83], [1.46, 6.31, 9.66], [1.46, 2.85, 9.66], [1.57, 9.15, 9.87], [5.22, 4.58, 10.43], [2.68, 1.53, 10.53], [2.68, 7.62, 10.53], [3.81, 9.15, 11.13], [3.79, 2.85, 11.53], [3.79, 6.3, 11.53], [1.57, 1.73, 12.18], [1.57, 7.43, 12.18], [1.57, 4.58, 12.53], [0.0, 9.16, 13.18], [2.67, 6.1, 13.18], [2.67, 3.05, 13.18], [3.78, 4.58, 13.83], [3.78, 7.43, 14.17], [3.78, 1.73, 14.17], [1.57, 6.3, 14.82], [1.57, 2.85, 14.82], [1.57, 9.16, 15.17], [0.0, 4.58, 15.82], [2.67, 1.53, 15.82], [2.67, 7.63, 15.82], [3.78, 9.16, 16.47], [3.78, 2.85, 16.82], [3.78, 6.3, 16.82], [1.57, 1.73, 17.47], [1.57, 7.43, 17.47], [1.57, 4.58, 17.81], [0.0, 9.16, 18.46], [2.67, 6.1, 18.46], [2.67, 3.05, 18.46], [3.78, 4.58, 19.11], [3.73, 7.45, 19.48], [3.72, 1.7, 19.48], [1.54, 6.26, 20.1], [1.53, 2.9, 20.08], [1.43, 9.14, 20.55], [5.37, 4.58, 21.33], [2.58, 1.57, 21.1], [2.62, 7.57, 21.12], [3.61, 0.01, 21.75], [3.75, 2.82, 22.18], [3.77, 6.35, 22.19], [1.45, 1.91, 22.67], [1.53, 7.28, 22.72], [1.49, 4.53, 23.61], [0.14, 9.12, 23.12], [2.82, 6.37, 24.02], [2.71, 2.94, 23.92], [4.08, 4.7, 24.33], [4.14, 7.76, 24.61], [4.87, 1.06, 25.09], [3.44, 3.17, 38.01], [4.78, 0.89, 38.01], [0.76, 3.17, 38.0], [2.09, 0.89, 38.01], [0.76, 1.64, 35.73], [4.77, 3.93, 35.73], [3.44, 1.64, 35.73], [2.1, 3.93, 35.73], [0.76, 4.68, 33.44], [2.1, 2.39, 33.44], [3.43, 4.68, 33.44], [4.77, 2.39, 33.44], [3.43, 3.16, 31.06], [4.77, 0.86, 31.11], [0.76, 3.16, 31.13], [2.1, 0.86, 31.12], [0.77, 1.62, 28.85], [4.8, 3.93, 28.78], [3.43, 1.62, 28.77], [2.07, 3.93, 28.77], [0.53, 4.65, 25.55], [2.11, 2.47, 26.44], [0.81, 0.13, 26.54], [4.84, 2.43, 26.61], [0.76, 7.75, 38.01], [2.11, 5.47, 38.01], [3.44, 7.75, 38.0], [4.77, 5.47, 38.01], [3.43, 6.22, 35.73], [2.1, 8.51, 35.73], [0.76, 6.22, 35.73], [4.77, 8.5, 35.73], [3.43, 0.1, 33.44], [4.77, 6.97, 33.44], [0.76, 0.11, 33.44], [2.1, 6.97, 33.44], [0.77, 7.73, 31.07], [2.09, 5.44, 31.15], [3.44, 7.74, 31.12], [4.78, 5.45, 31.15], [3.41, 6.21, 28.87], [2.11, 8.48, 28.72], [0.73, 6.17, 28.79], [4.75, 8.5, 28.78], [3.45, 0.02, 26.21], [4.78, 6.94, 26.6], [3.41, 4.66, 26.66], [1.99, 6.81, 26.47]], "largest_force_eV_per_A": 0.051}, "notes_on_the_results": {"known_limit": "The crystals have begun to react or mix, which the values include, where atoms have lost at least half of their shortest bonds to their own crystal and are bonded to the other: 1 O of SrSb₂O₆ (from Sb to Ir). Against measurements of liquid metals on crystals with a gap, this method's works of separation did worse than predicting no change. They are those of ideal, clean faces, and can be many times the measured ones, above all on diamond, SiC and nitrides.", "warnings": ["The interface has rearranged, moving an atom of O in SrSb₂O₆ by 1.3 Å. The work includes that, and another search could end elsewhere."]}, "run_times": ["structure search with the learned potential PET-MAD and D3 (111 atoms): 218 s on 16 vCPUs (Intel Xeon).", "r²SCAN+rVV10 potentials and edges of a bulk crystal in our DFT code (9 atoms): 5 s on 16 vCPUs (AMD EPYC).", "HSE06 band edges of a bulk crystal in our DFT code (9 atoms): 9 s on 16 vCPUs (AMD EPYC).", "r²SCAN+rVV10 relaxation of a slab in our DFT code, 3 runs (48 to 111 atoms): 41 to 480 s each on 16 vCPUs (AMD EPYC).", "r²SCAN+rVV10 single point of a slab in our DFT code, 3 runs (48 to 111 atoms): 44 to 292 s each on 16 vCPUs (AMD EPYC)."]}